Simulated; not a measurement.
{"formula": "La2GeSi", "space_group": "Amm2", "property": "orbital make-up of the electronic states", "method": {"name": "r²SCAN, with Löwdin's projections of the states", "program": "our DFT code", "known_error": "In our tests on 61 crystals, our DFT code and VASP agreed within 0.05 eV on a centre and 1 point on a share nine times in ten, but another choice of orbitals often changes a share by 10 to 60% of itself, and typically moves a centre by 0.1 eV, or by 0.3 for an early metal's d and 0.7 for a metal's p."}, "notes": ["Our DFT code projects the states on free atoms' orbitals, made orthogonal by Löwdin's method, and our own script averages over energy, so counts and shares are approximate.", "A shell's centre is the mean energy of the middle 80% of its filled states, over all its element's atoms, and its marks are the means around their 10% and 90% points. Its count includes its share of the bonds, so a formally empty shell has one too.", "Energies are from the Fermi level, and states are counted down to −12 eV, or −17 for La 5d, Ge 4s, Ge 4p and Si 3p. A shell may have gaps between its marks, so its centre is a mean and needn't be a level. Weight in a distant band can pull a mark far out, and the centre too.", "Densities of states are of both spins, and are converged to about 5%, except beside narrow peaks and in dips. Those at the Fermi level are averaged over about 0.1 eV, so beside a steep edge they take in its tail.", "The rest of the states lies in shells that aren't named, such as most elements' outer s, or in no orbital, as between the atoms. Most metals' empty p shells aren't projected on, so their neighbours' counts and shares take in part of that weight.", "The d shell of La is wide enough to take in part of the neighbours' states, so its weight in the filled states and at the Fermi level can be too high.", "The f shell of La is empty in the free atom, so its count is mixed in from other states, and its weight in the filled states and at the Fermi level depends much on the projection."], "caution": "The crystal's structure or ground state is in some doubt; see the notes after the results.", "values": {"filled_shells": {"La 5d": {"electrons_per_atom": 2.2, "centre_eV": -1.94, "lower_mark_eV": -6.5, "upper_mark_eV": -0.3}, "La 4f": {"electrons_per_atom": 0.1, "centre_eV": -1.68, "lower_mark_eV": -5.0, "upper_mark_eV": -0.2}, "Ge 4s": {"electrons_per_atom": 1.3, "centre_eV": -8.63, "lower_mark_eV": -10.1, "upper_mark_eV": -5.3}, "Ge 4p": {"electrons_per_atom": 2.8, "centre_eV": -2.65, "lower_mark_eV": -5.7, "upper_mark_eV": -1.2}, "Si 3p": {"electrons_per_atom": 2.7, "centre_eV": -2.54, "lower_mark_eV": -5.7, "upper_mark_eV": -1.2}}, "states_at_the_fermi_level_per_eV_per_atom": 0.5, "mean_states_per_eV_per_atom_in_ranges_from_the_fermi_level": {"−1.5 to 0 eV": 0.5, "−0.3 to 0 eV": 0.44, "0 to 0.3 eV": 0.63, "0 to 1.5 eV": 0.81}, "shares_at_the_fermi_level_percent": {"La 5d": 66, "Si 3p": 9, "Ge 4p": 9, "La 4f": 8, "Ge 4s": 1, "the rest": 8}, "states_at_the_fermi_level_per_eV_per_atom_of_its_element": {"La 5d": 0.66, "La 4f": 0.078, "Ge 4s": 0.025, "Ge 4p": 0.18, "Si 3p": 0.18}}, "structure": {"cell": {"a": 4.063, "b": 4.579, "c": 11.381}, "sites": [["La", "2a", 0, 0, 0], ["La", "2b", 0.5, 0, 0.283], ["Ge", "2a", 0, 0, 0.7113], ["Si", "2b", 0.5, 0, 0.5701]], "relaxed_in": "r²SCAN", "starting_structure": "a guess, made by putting other elements into another crystal's structure, and relaxing or resizing it with learned potentials"}, "ground_state": {"method": "r²SCAN", "program": "our DFT code", "energy_above_hull_meV_per_atom": 25, "magnetic_order": "antiferromagnetic"}, "notes_on_the_results": {"notes": ["Within 1.5 eV of the Fermi level the density of states, per eV and atom and averaged over about 0.1 eV, is highest (1.47) at the upper end of that range. Within 1.5 eV of the Fermi level it is lowest (0.22) at −1.05 eV.", "The remaining notes are on the crystal's structure and ground state.", "Only some starts reach its moments, and DFT often gives such a metal moments that the real one lacks, so this one's may not be real."]}, "run_times": {"this_property": ["Our DFT code, r²SCAN single point with density of states (8 atoms, 216 k-points, 1,344-point k-mesh for the density of states, spin-polarised): 92 s on 16 vCPUs (Intel Xeon)."]}}